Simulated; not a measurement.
{"formula": "LuY3O6", "space_group": "C2", "property": "Bader charges", "method": {"name": "r²SCAN, with Bader's analysis of the density", "program": "our DFT code", "known_error": "In our tests on over 100 crystals, our DFT code's and VASP's mean charges of an element differed by 0.01 e in the median, and by about 0.3 e at most, in perchlorates, where our DFT code's match a calculation with all the electrons."}, "notes": ["A Bader charge is not an oxidation state: in a salt it's usually smaller, and in an alloy it also counts how the atoms share the space.", "Our own script averages the atoms' charges, and gives any maximum of the density on a bond between two like atoms of a non-metal or metalloid to those atoms.", "The remaining notes are on the crystal's structure and ground state.", "The gap in r²SCAN is typically 20 to 30% too narrow, by our tests."], "values": {"mean_charges_e": {"Lu": 2.18, "Y": 2.21, "O": -1.47}, "mean_basin_volumes_Å3": {"Lu": 12.5, "Y": 12.9, "O": 15.9}}, "structure": {"cell": {"a": 14.913, "b": 10.548, "c": 10.543, "beta": 134.99}, "sites": [["Lu", "2a", 0, 0, 0], ["Lu", "2a", 0, 0.498, 0], ["Lu", "4c", 0.249, 0.2819, 0.2166], ["Y", "2b", 0, 0.0636, 0.5], ["Y", "2b", 0, 0.5656, 0.5], ["Y", "4c", 0.0009, 0.2808, 0.2478], ["Y", "4c", 0.0005, 0.7827, 0.7504], ["Y", "4c", 0.2174, 0.5319, 0.4671], ["Y", "4c", 0.2187, 0.0319, 0.969], ["Y", "4c", 0.249, 0.7819, 0.2809], ["O", "4c", 0.0959, 0.6501, 0.2038], ["O", "4c", 0.0981, 0.4119, 0.4879], ["O", "4c", 0.0995, 0.1517, 0.995], ["O", "4c", 0.1017, 0.9104, 0.7087], ["O", "4c", 0.128, 0.9249, 0.2778], ["O", "4c", 0.1285, 0.423, 0.9793], ["O", "4c", 0.1301, 0.1409, 0.4787], ["O", "4c", 0.1305, 0.6427, 0.7814], ["O", "4c", 0.1395, 0.8818, 0.0202], ["O", "4c", 0.1409, 0.1842, 0.7626], ["O", "4c", 0.1417, 0.3798, 0.2587], ["O", "4c", 0.1432, 0.6863, 0.5239]], "relaxed_in": "r²SCAN", "starting_structure": "a guess, made by putting other elements into another crystal's structure, and relaxing or resizing it with learned potentials"}, "ground_state": {"method": "r²SCAN", "program": "our DFT code", "energy_above_hull_meV_per_atom": 2, "magnetic_order": "none"}, "run_times": {"this_property": ["Our DFT code, r²SCAN single point with Bader charges (40 atoms, 4×4×4 k-mesh): 43 s on 16 vCPUs (AMD EPYC)."]}}